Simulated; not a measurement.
{"material": "F-43m InSb(100) on I4/mmm Ba₂ZnN₂(001)", "family": "junctions of semiconductors and insulators", "design": {"substrate": "Ba2ZnN2", "film": "InSb", "fit": 1}, "method": "One abrupt interface between two stoichiometric slabs in vacuum, at 0 K, with the film strained to the substrate. Indices are on the axes of each space group's standard setting. Each crystal was relaxed beforehand in r²SCAN+rVV10 in VASP. The learned potential PET-MAD ranked its faces and endings, and with D3 chose the arrangement, and but for magnetic metals and some other magnets set the film's thinning and inner displacements and each slab's far face, which DFT holds as they are. r²SCAN+rVV10 in our DFT code (PAW, 480 eV, dipole correction) relaxed up to 6 Å on each side of the interface, and the same atoms of each slab alone, for up to three pairs of endings. The values are those of the pair with the highest work of separation less the cost of its two cuts, which is the potential's less what the bare slabs gain in DFT. Band edges are those of the unstrained bulk crystals in HSE06, plus any spin–orbit shift from r²SCAN in VASP, lined up by the atoms' potentials in each slab's middle, and followed to the interface along any field there.", "check_against_measurements": {"summary": "The valence offsets were compared with published measurements on 103 pairs, whatever face was measured, and the conduction offsets on 40, many of them derived from measured gaps. They were 0.91 and 0.93 eV off (root mean square). Half of the valence offsets were within 0.38 eV, but 19 missed by over 1 eV, and the worst by 3.9 eV. Sorted afterwards, those with a face that is said to be made neutral by a partly filled plane, or with a warning of a field, did no better than predicting no change, and those with a gap of over 6 eV were about 1.2 eV off. The work and the dipole are unchecked. About a fifth of the library was added after this comparison: most of its magnets, ordered alloys and semimetals, every crystal of over 24 atoms, and those with Pr, Nd or a noble gas.", "properties": {"valence offset": {"bar": "missed, with a mean error in a change of 0.92 eV, against a bar of 0.35 and 1.76 for predicting no change", "least_change_taken_as_resolved": "0.95 eV"}, "conduction offset": {"bar": "missed, with a mean error in a change of 0.70 eV, against a bar of 0.35 and 1.42 for predicting no change", "least_change_taken_as_resolved": "0.95 eV"}}}, "known_limit": "Our DFT code often warns that a k-mesh, which is shifted off Γ, lacks the crystal's symmetry. For 107 bulk crystals with that warning, the HSE06 gaps were within 0.1 eV of VASP's. Its effect on the slabs is untested.", "warnings": ["Nothing tests how far the two crystals would react in time, or whether this interface could be grown. Other faces, endings or oxygen contents can give very different values."], "caution": "Some of these results are doubtful; see the notes after them.", "substrate": {"formula": "Ba2ZnN2", "space_group": "I4/mmm", "lattice_lengths_A": [4.146, 4.146, 12.914], "face": "(001)", "cells_in_the_ending": 1, "outer_planes_before_relaxing": "BaN, Zn at 2.0 Å", "on_the_relaxed_bare_face": "each element's outermost atom lies at a depth of 0.0 Å for Ba, 0.3 Å for N and 2.1 Å for Zn", "hse06_gap_eV": 1.18, "r2scan_rvv10_gap_without_spin_orbit_coupling_eV": 0.67, "spin_orbit_coupling_included": true, "bare_ionisation_energy_eV": 1.68, "bare_electron_affinity_eV": 0.5}, "film": {"formula": "InSb", "space_group": "F-43m", "lattice_lengths_A": [6.528, 6.528, 6.528], "face": "(100)", "cells_in_the_ending": 2, "outer_planes_before_relaxing": "In, Sb₂ at 1.6 Å", "on_the_relaxed_bare_face": "each element's outermost atom lies at a depth of 0.0 Å for In and 0.1 Å for Sb", "note": "The lattice lengths are the unstrained crystal's, and the bare levels the strained film's.", "hse06_gap_eV": 0.09, "r2scan_rvv10_gap_without_spin_orbit_coupling_eV": 0.09, "spin_orbit_coupling_included": true, "bare_ionisation_energy_eV": 4.44, "bare_electron_affinity_eV": 4.35}, "fit": "4 cells of InSb(100) on 5 of Ba₂ZnN₂(001), with [01-1] along [2-10], in 85.9 Å² and 156 atoms; the film is strained by +0.4% and +0.4% in the plane and −0.4% along its normal", "values": {"valence_offset_eV": 0.32, "conduction_offset_eV": -0.78, "work_of_separation_J_per_m2": 0.88, "shortest_distance_across_A": 2.11, "interface_dipole_eV": 3.08, "alignment": "straddling (type I), with the lower conduction edge in InSb and the higher valence edge in InSb"}, "standard_errors": {"valence_offset_eV": 0.2, "conduction_offset_eV": 0.2, "interface_dipole_eV": 0.2}, "definitions": {"valence_offset_eV": "The film's valence edge less the substrate's.", "conduction_offset_eV": "The film's conduction edge less the substrate's.", "work_of_separation_J_per_m2": "The energy to part the interface into two relaxed slabs, with the film still strained.", "shortest_distance_across_A": "The shortest distance between an atom of the substrate and one of the film.", "interface_dipole_eV": "How far joining raises the film's levels against the substrate's, from where a common vacuum level puts them.", "standard_errors": "Rough allowances for tied endings, a field in a slab, charge in r²SCAN's bands or a semimetal's gap on the k-mesh. They aren't statistical, and leave out the method's own error."}, "search": ["the learned potential PET-MAD, with D3's dispersion, relaxed 32 placings of 2 pairs of endings, and has a work of separation of 0.84 J/m² for this one", "Ba₂ZnN₂ ends, before relaxing and in one cell of its face, in BaN, Zn at 2.0 Å", "InSb(100) is made neutral by a partly filled outer plane, and ends, before relaxing and in 2 cells of its face, in In, Sb₂ at 1.6 Å"], "other_endings": ["in the same DFT with InSb ending in Sb, In₂ at 1.6 Å, which ranks 0.07 J/m² behind: valence offset +0.19 eV, conduction offset −0.90 eV, dipole +3.13 eV and work of separation 1.10 J/m², with a bare ionisation energy of 4.61 eV for InSb and Sb–N nearest across (its joined cell's furthest atom, of Sb, moved 3.64 Å; less sure, for a field in a slab, charge in r²SCAN's own bands, states deep in a bare slab's gap, a rearranged joined cell and a rearranged bare slab)"], "bonding": "shortest distance across 2.11 Å (In–N, the film's atom first); contacts within 1.17 times their covalent radii and 0.7 Å of both atoms' shortest: In–N 2.3 per nm² at 2.11–2.12 Å, Sb–Ba 9.3 per nm² at 3.38–4.02 Å", "structure": {"cell_A": [[4.146, 8.292, 0.0], [-8.292, 4.146, 0.0], [0.0, 0.0, 60.48]], "symbols": "Ba N Zn N Ba Ba N Zn N Ba Ba N Zn N Ba Ba N Zn N Ba Ba N Zn N Ba Ba N Zn N Ba Ba N Zn N Ba Ba N Zn N Ba Ba N Zn N Ba Ba N Zn N Ba Ba N Zn N Ba Ba N Zn N Ba Ba N Zn N Ba Ba N Zn N Ba Ba N Zn N Ba Ba N Zn N Ba Ba N Zn N Ba Ba N Zn N Ba Ba N Zn N Ba Ba N Zn N Ba In Sb Sb In In Sb Sb In In Sb Sb In In Sb Sb In In Sb Sb In In Sb Sb In In Sb Sb In In Sb Sb In In Sb Sb In In Sb Sb In In Sb Sb In In Sb Sb In In Sb Sb In In Sb Sb In", "substrate_atoms": 100, "positions_from_the_learned_potential_A": [[-4.14, 4.14, 7.11], [-2.06, 6.22, 7.5], [-2.07, 6.22, 9.31], [-2.08, 6.22, 11.12], [-0.0, 8.29, 11.27], [-2.07, 6.22, 13.7], [-0.0, 8.29, 13.88], [-4.15, 4.15, 15.7], [-4.15, 4.15, 17.53], [-2.07, 6.22, 17.71], [-4.15, 4.15, 20.16], [-2.07, 6.22, 20.34], [-2.07, 6.22, 22.16], [-2.07, 6.22, 23.99], [-0.0, 8.29, 24.17], [-2.09, 6.22, 26.65], [-0.04, 8.17, 26.65], [-3.95, 4.22, 28.83], [-0.11, 8.72, 30.19], [-1.51, 6.48, 31.04], [-4.14, 8.29, 7.11], [-2.06, 10.36, 7.5], [-2.07, 10.36, 9.31], [-2.08, 10.37, 11.12], [-4.15, 4.14, 11.27], [-2.07, 10.36, 13.7], [-4.15, 4.15, 13.88], [-4.15, 8.29, 15.7], [-4.15, 8.29, 17.53], [-2.07, 10.36, 17.71], [-4.15, 8.29, 20.16], [-2.07, 10.36, 20.34], [-2.07, 10.36, 22.16], [-2.07, 10.36, 23.99], [-4.15, 4.15, 24.17], [-2.08, 10.38, 26.64], [-4.19, 4.13, 27.02], [-4.17, 8.43, 28.85], [-3.58, 4.16, 30.63], [-1.96, 10.68, 30.93], [-8.28, 4.14, 7.11], [-6.21, 6.22, 7.5], [-6.22, 6.22, 9.31], [-6.22, 6.22, 11.12], [-4.15, 8.29, 11.27], [-6.22, 6.22, 13.7], [-4.15, 8.29, 13.88], [0.0, 0.0, 15.7], [0.0, 0.0, 17.53], [-6.22, 6.22, 17.71], [-8.29, 4.15, 20.16], [-6.22, 6.22, 20.34], [-6.22, 6.22, 22.16], [-6.22, 6.22, 23.99], [-4.15, 8.29, 24.17], [-6.17, 6.24, 26.69], [-4.16, 8.25, 27.04], [-8.11, 4.24, 28.43], [-4.23, 8.81, 30.65], [-6.61, 6.63, 31.04], [0.01, 4.14, 7.11], [2.08, 6.22, 7.5], [2.08, 6.22, 9.31], [2.07, 6.22, 11.12], [4.14, 8.29, 11.27], [2.07, 6.22, 13.7], [4.15, 8.29, 13.88], [-0.0, 4.15, 15.7], [-0.0, 4.15, 17.53], [2.07, 6.22, 17.71], [0.0, 4.15, 20.16], [2.07, 6.22, 20.34], [2.07, 6.22, 22.16], [2.07, 6.22, 23.99], [4.15, 8.29, 24.17], [2.07, 6.22, 26.56], [4.07, 8.17, 26.66], [0.04, 4.27, 28.44], [-7.86, 4.56, 30.16], [2.08, 6.57, 30.31], [0.01, 8.29, 7.11], [-2.06, 2.07, 7.5], [-2.07, 2.07, 9.31], [-2.08, 2.08, 11.12], [-0.0, 4.14, 11.27], [-2.07, 2.07, 13.7], [-0.0, 4.15, 13.88], [-0.0, 8.29, 15.7], [-0.0, 8.29, 17.53], [-2.07, 2.07, 17.71], [0.0, 8.29, 20.16], [-2.07, 2.07, 20.34], [-2.07, 2.07, 22.16], [-2.07, 2.07, 23.99], [-0.0, 4.15, 24.17], [-2.06, 2.06, 26.57], [-0.09, 3.98, 26.66], [-0.12, 8.42, 28.43], [0.33, 4.73, 30.13], [-2.01, 1.9, 30.46], [-1.9, 10.74, 53.32], [1.38, 6.93, 53.36], [-3.1, 8.33, 53.37], [-0.87, 7.62, 51.68], [-5.01, 9.69, 51.67], [-6.06, 7.62, 50.03], [-3.96, 11.76, 50.02], [-1.9, 10.73, 48.42], [2.24, 8.65, 48.42], [1.21, 6.58, 46.79], [-2.94, 8.65, 46.79], [-0.87, 7.62, 45.17], [-5.01, 9.69, 45.17], [-6.05, 7.62, 43.54], [-3.98, 11.76, 43.54], [0.17, 4.51, 41.92], [2.24, 8.65, 41.92], [1.21, 6.58, 40.29], [-2.94, 8.65, 40.29], [-0.87, 7.62, 38.67], [-5.01, 9.69, 38.67], [-6.08, 7.65, 37.07], [-4.05, 11.79, 37.05], [0.18, 4.52, 35.38], [-3.98, 6.57, 35.52], [1.37, 6.41, 33.61], [-2.24, 8.34, 34.03], [-4.55, 9.05, 32.75], [0.17, 4.52, 53.32], [-4.84, 4.85, 53.36], [-1.03, 2.11, 53.37], [-7.09, 5.55, 51.68], [-2.94, 3.48, 51.67], [0.16, 9.7, 50.03], [-1.89, 5.54, 50.02], [0.17, 4.51, 48.42], [-3.98, 6.58, 48.42], [-5.01, 4.51, 46.79], [-0.87, 2.44, 46.79], [-7.08, 5.54, 45.17], [-2.94, 3.47, 45.17], [0.17, 9.69, 43.54], [-1.9, 5.54, 43.54], [-1.9, 10.73, 41.92], [-3.98, 6.58, 41.92], [-5.01, 4.51, 40.29], [-0.87, 2.44, 40.29], [-7.08, 5.54, 38.67], [-2.94, 3.47, 38.67], [0.26, 9.66, 37.05], [-1.87, 5.52, 37.08], [-1.9, 10.73, 35.58], [2.25, 8.65, 35.24], [-5.69, 4.81, 34.01], [-1.01, 2.61, 33.63], [-3.4, 4.0, 32.74]], "relaxed_positions_A": [[-4.14, 4.14, 7.11], [-2.06, 6.22, 7.5], [-2.07, 6.22, 9.31], [-2.08, 6.22, 11.12], [-0.0, 8.29, 11.27], [-2.07, 6.22, 13.7], [0.0, 8.29, 13.88], [-4.15, 4.15, 15.7], [-4.15, 4.15, 17.53], [-2.07, 6.22, 17.71], [-4.15, 4.15, 20.16], [-2.07, 6.22, 20.34], [-2.07, 6.22, 22.16], [-2.07, 6.22, 23.99], [0.0, 8.29, 24.17], [-2.08, 6.23, 26.67], [-0.04, 8.21, 26.66], [-3.98, 4.22, 28.86], [-0.06, 8.64, 30.23], [-1.55, 6.5, 31.06], [-4.14, 8.29, 7.11], [-2.06, 10.36, 7.5], [-2.07, 10.36, 9.31], [-2.08, 10.37, 11.12], [-4.15, 4.14, 11.27], [-2.07, 10.36, 13.7], [-4.15, 4.15, 13.88], [-4.15, 8.29, 15.7], [-4.15, 8.29, 17.53], [-2.07, 10.36, 17.71], [-4.15, 8.29, 20.16], [-2.07, 10.36, 20.34], [-2.07, 10.36, 22.16], [-2.07, 10.36, 23.99], [-4.15, 4.15, 24.17], [-2.07, 10.38, 26.66], [-4.17, 4.15, 27.05], [-4.18, 8.42, 28.88], [-3.7, 4.11, 30.68], [-1.97, 10.65, 30.92], [-8.28, 4.14, 7.11], [-6.21, 6.22, 7.5], [-6.22, 6.22, 9.31], [-6.22, 6.22, 11.12], [-4.15, 8.29, 11.27], [-6.22, 6.22, 13.7], [-4.15, 8.29, 13.88], [0.0, 0.0, 15.7], [0.0, 0.0, 17.53], [-6.22, 6.22, 17.71], [-8.29, 4.15, 20.16], [-6.22, 6.22, 20.34], [-6.22, 6.22, 22.16], [-6.22, 6.22, 23.99], [-4.15, 8.29, 24.17], [-6.19, 6.25, 26.7], [-4.14, 8.29, 27.07], [-8.15, 4.21, 28.45], [-4.21, 8.74, 30.71], [-6.6, 6.54, 31.05], [0.01, 4.14, 7.11], [2.08, 6.22, 7.5], [2.08, 6.22, 9.31], [2.07, 6.22, 11.12], [4.14, 8.29, 11.27], [2.07, 6.22, 13.7], [4.15, 8.29, 13.88], [0.0, 4.15, 15.7], [0.0, 4.15, 17.53], [2.07, 6.22, 17.71], [0.0, 4.15, 20.16], [2.07, 6.22, 20.34], [2.07, 6.22, 22.16], [2.07, 6.22, 23.99], [4.15, 8.29, 24.17], [2.07, 6.23, 26.57], [4.1, 8.21, 26.66], [0.03, 4.25, 28.47], [-7.93, 4.44, 30.2], [2.05, 6.52, 30.37], [0.01, 8.29, 7.11], [-2.06, 2.07, 7.5], [-2.07, 2.07, 9.31], [-2.08, 2.08, 11.12], [-0.0, 4.14, 11.27], [-2.07, 2.07, 13.7], [0.0, 4.15, 13.88], [0.0, 8.29, 15.7], [0.0, 8.29, 17.53], [-2.07, 2.07, 17.71], [0.0, 8.29, 20.16], [-2.07, 2.07, 20.34], [-2.07, 2.07, 22.16], [-2.07, 2.07, 23.99], [0.0, 4.15, 24.17], [-2.06, 2.08, 26.58], [-0.06, 4.03, 26.68], [-0.08, 8.41, 28.46], [0.25, 4.6, 30.21], [-1.98, 1.94, 30.47], [-1.9, 10.74, 53.41], [1.38, 6.92, 53.45], [-3.1, 8.33, 53.46], [-0.86, 7.61, 51.77], [-5.0, 9.69, 51.77], [-6.05, 7.62, 50.12], [-3.95, 11.75, 50.12], [-1.9, 10.72, 48.51], [2.25, 8.65, 48.51], [1.21, 6.58, 46.89], [-2.93, 8.65, 46.89], [-0.86, 7.61, 45.26], [-5.01, 9.68, 45.26], [-6.04, 7.61, 43.64], [-3.97, 11.76, 43.64], [0.18, 4.5, 42.01], [2.25, 8.65, 42.01], [1.21, 6.58, 40.39], [-2.93, 8.65, 40.39], [-0.86, 7.61, 38.76], [-5.01, 9.68, 38.76], [-6.08, 7.64, 37.14], [-4.05, 11.79, 37.13], [0.17, 4.5, 35.44], [-3.96, 6.58, 35.6], [1.34, 6.41, 33.67], [-2.24, 8.35, 34.09], [-4.56, 9.02, 32.78], [0.17, 4.52, 53.41], [-4.83, 4.85, 53.45], [-1.02, 2.11, 53.46], [-7.08, 5.54, 51.77], [-2.93, 3.47, 51.77], [0.17, 9.69, 50.12], [-1.88, 5.54, 50.12], [0.18, 4.5, 48.51], [-3.97, 6.58, 48.51], [-5.01, 4.5, 46.89], [-0.86, 2.43, 46.89], [-7.08, 5.54, 45.26], [-2.93, 3.47, 45.26], [0.18, 9.68, 43.64], [-1.9, 5.54, 43.64], [-1.9, 10.72, 42.01], [-3.97, 6.58, 42.01], [-5.01, 4.5, 40.39], [-0.86, 2.43, 40.39], [-7.08, 5.54, 38.76], [-2.93, 3.47, 38.76], [0.26, 9.66, 37.13], [-1.86, 5.51, 37.15], [-1.9, 10.73, 35.66], [2.25, 8.64, 35.31], [-5.68, 4.82, 34.08], [-1.0, 2.57, 33.68], [-3.43, 3.97, 32.77]], "largest_force_eV_per_A": 0.036}, "notes_on_the_results": {"warnings": ["Alone, the slab of Ba₂ZnN₂ carries a field, by which its bare levels were moved 0.13 eV.", "Alone, the slab of Ba₂ZnN₂ has states deep in its gap, as a face that isn't fully reconstructed does. Its bare levels, the dipole and the work may therefore be far from a real surface's, and so may the line-up where the crystals hardly bond.", "InSb's bare levels, and so the dipole, are those of its partly filled plane, and may be far from a real surface's. So may the line-up, where the crystals hardly bond.", "r²SCAN inverts InSb's bands, at least with spin–orbit coupling, so its shifts are those of its p and s levels at Γ, which were told apart once beforehand. Its edges are less sure for that.", "In r²SCAN's narrower gaps the two crystals' bands overlap, so charge that passes between them may make the offsets too small.", "Alone, the slab of InSb has rearranged, moving an atom of In by 1.4 Å. Its bare levels are that slab's, and the work is measured against it."]}, "run_times": ["structure search with the learned potential PET-MAD and D3 (156 atoms): 306 s on 16 vCPUs (Intel Xeon).", "r²SCAN+rVV10 potentials and edges of a bulk crystal in our DFT code, 2 runs (2 to 5 atoms): 5 s each on 16 vCPUs (AMD EPYC).", "HSE06 band edges of a bulk crystal in our DFT code, 2 runs (2 to 5 atoms): 6 to 9 s each on 16 vCPUs (AMD EPYC, Intel Xeon).", "r²SCAN+rVV10 relaxation of a slab in our DFT code, 3 runs (100 to 156 atoms): 802 to 6,761 s each on 16 vCPUs (Intel Xeon).", "r²SCAN+rVV10 single point of a slab in our DFT code, 3 runs (100 to 156 atoms): 195 to 1,616 s each on 16 vCPUs (Intel Xeon).", "r²SCAN+rVV10 relaxation of a slab in our DFT code, 2 runs (56 atoms): 66 to 78 s each on 16 vCPUs (Intel Xeon).", "r²SCAN+rVV10 single point of a slab in our DFT code, 2 runs (56 atoms): 41 s each on 16 vCPUs (Intel Xeon)."]}